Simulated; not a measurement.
{"formula": "Y3PtGa5", "space_group": "P-62m", "property": "orbital make-up of the electronic states", "method": {"name": "r²SCAN, with Löwdin's projections of the states", "program": "our DFT code", "known_error": "In our tests on 61 crystals, our DFT code and VASP agreed within 0.05 eV on a centre and 1 point on a share nine times in ten, but another choice of orbitals often changes a share by 10 to 60% of itself, and typically moves a centre by 0.1 eV, or by 0.3 for an early metal's d and 0.7 for a metal's p."}, "notes": ["Our DFT code projects the states on free atoms' orbitals, made orthogonal by Löwdin's method, and our own script averages over energy, so counts and shares are approximate.", "A shell's centre is the mean energy of the middle 80% of its filled states, over all its element's atoms, and its marks are the means around their 10% and 90% points. Its count includes its share of the bonds, so a formally empty shell has one too.", "Energies are from the Fermi level, and states are counted down to −12 eV, or −17 for Y 4d, Ga 4s and Ga 4p. A shell may have gaps between its marks, so its centre is a mean and needn't be a level. Weight in a distant band can pull a mark far out, and the centre too.", "Densities of states are of both spins, and are converged to about 5%, except beside narrow peaks and in dips. Those at the Fermi level are averaged over about 0.1 eV, so beside a steep edge they take in its tail.", "The rest of the states lies in shells that aren't named, such as most elements' outer s, or in no orbital, as between the atoms. Most metals' empty p shells aren't projected on, so their neighbours' counts and shares take in part of that weight.", "The d shell of Y is wide enough to take in part of the neighbours' states, so its weight in the filled states and at the Fermi level can be too high.", "These states are calculated without spin–orbit coupling, which would split Pt 5d."], "structure": {"cell": {"a": 6.944, "c": 4.251}, "sites": [["Y", "3f", 0.4155, 0, 0], ["Pt", "1a", 0, 0, 0], ["Ga", "2d", "1/3", "2/3", 0.5], ["Ga", "3g", 0.7595, 0, 0.5]], "relaxed_in": "r²SCAN", "starting_structure": "a guess, made by putting other elements into a known structure and scaling its cell"}, "values": {"filled_shells": {"Y 4d": {"electrons_per_atom": 2.1, "centre_eV": -2.52, "lower_mark_eV": -6.8, "upper_mark_eV": -0.6}, "Pt 5d": {"electrons_per_atom": 8.9, "centre_eV": -3.95, "lower_mark_eV": -5.2, "upper_mark_eV": -2.6}, "Ga 4s": {"electrons_per_atom": 1.0, "centre_eV": -6.91, "lower_mark_eV": -9.4, "upper_mark_eV": -3.1}, "Ga 4p": {"electrons_per_atom": 2.3, "centre_eV": -2.98, "lower_mark_eV": -7.3, "upper_mark_eV": -0.9}}, "states_at_the_fermi_level_per_eV_per_atom": 0.23, "mean_states_per_eV_per_atom_in_ranges_from_the_fermi_level": {"−1.5 to 0 eV": 0.53, "−0.3 to 0 eV": 0.2, "0 to 0.3 eV": 0.23, "0 to 1.5 eV": 0.39}, "shares_at_the_fermi_level_percent": {"Y 4d": 61, "Ga 4p": 27, "Pt 5d": 3, "Ga 4s": 3, "the rest": 6}, "states_at_the_fermi_level_per_eV_per_atom_of_its_element": {"Y 4d": 0.43, "Pt 5d": 0.073, "Ga 4s": 0.011, "Ga 4p": 0.11}}, "ground_state": {"method": "r²SCAN", "program": "our DFT code", "energy_above_hull_meV_per_atom": 13, "magnetic_order": "none"}, "notes_on_the_results": {"notes": ["Within 1.5 eV of the Fermi level the density of states, per eV and atom and averaged over about 0.1 eV, is highest (1.17) at −1.20 eV. It stays above half of that from −1.48 to −0.93 eV. Within 1.5 eV of the Fermi level it is lowest (0.19) at −0.25 eV."]}, "run_times": {"this_property": ["Our DFT code, r²SCAN single point with density of states (9 atoms, 288 k-points, 1,936-point k-mesh for the density of states): 25 s on 16 vCPUs (AMD EPYC)."]}}